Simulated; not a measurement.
{"formula": "FrLiMgSe2", "space_group": "I-4m2", "property": "band gap", "method": {"name": "HSE06, without phonons or spin–orbit coupling, but for the values that name the coupling", "program": "dft", "known_error": "In our tests on 150 semiconductors to which it gave 1 to 4 eV, HSE06 missed the measured gap by 0.3 eV on average, and was up to about 1 eV too narrow in ionic ones."}, "notes": ["HSE06's band edges were sought on its k-mesh, at points where the ground state's bands lie at or near their edges, and where its own levels pointed to a narrower gap. So a place that symmetry doesn't fix is usually taken from those bands, and is only rough.", "The change that spin–orbit coupling makes to the gap is from HSE06 made self-consistent with it.", "In our tests on 16 gaps under 4 eV, HSE06 with the coupling was 0.2 eV narrower than measured on average, and it can be 1 eV narrower in an ionic crystal.", "Coordinates of k are in the reciprocal axes of the conventional cell.", "The remaining notes are on the crystal's structure and ground state.", "Nearly all the compounds of Fr from which the hull is built are copies of like elements' compounds, so a missing competing phase is likelier than usual."], "structure": {"cell": {"a": 4.352, "c": 14.761}, "sites": [["Fr", "2a", 0, 0, 0], ["Li", "2c", 0, 0.5, 0.25], ["Mg", "2d", 0, 0.5, 0.75], ["Se", "4e", 0, 0, 0.3447]], "relaxed_in": "r²SCAN+rVV10", "starting_structure": "a guess, made by putting other elements into another crystal's structure, with its cell estimated from like compounds, by learned potentials and a fit to DFT's volumes"}, "values": {"band_gap_eV": 3.52, "gap_type": "indirect, but nearly direct", "valence_top_at": "near k = (0.17, 0.17, 0)", "conduction_bottom_at": "Γ", "least_direct_gap_eV": 3.54, "least_direct_gap_at": "Γ", "band_gap_with_spin_orbit_eV": 3.36, "gap_type_with_spin_orbit": "direct, or nearly so", "least_direct_gap_with_spin_orbit_eV": 3.36}, "ground_state": {"method": "r²SCAN+rVV10", "program": "dft", "energy_above_hull_meV_per_atom": 0, "band_gap_eV": 3.21, "band_gap_with_spin_orbit_eV": 3.07, "magnetic_order": "none"}, "run_times": {"this_property": ["HSE06 single point with band energies, 2 runs (5 atoms): 9 s (75 k-points, bands at 3 k-points) and 18 s (32 k-points, bands at 2 k-points) on 16 vCPUs.", "HSE06+SOC single point with band energies (5 atoms, 32 k-points, bands at 2 k-points): 1.9 min on 32 vCPUs (Intel Xeon).", "Together these used 68 vCPU-minutes."]}}